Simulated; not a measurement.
{"formula": "YCu6Al5", "space_group": "Fddd", "property": "orbital make-up of the electronic states", "method": {"name": "r²SCAN, with Löwdin's projections of the states", "program": "our DFT code", "known_error": "In our tests on 61 crystals, our DFT code and VASP agreed within 0.05 eV on a centre and 1 point on a share nine times in ten, but another choice of orbitals often changes a share by 10 to 60% of itself, and typically moves a centre by 0.1 eV, or by 0.3 for an early metal's d and 0.7 for a metal's p."}, "notes": ["Our DFT code projects the states on free atoms' orbitals, made orthogonal by Löwdin's method, and our own script averages over energy, so counts and shares are approximate.", "A shell's centre is the mean energy of the middle 80% of its filled states, over all its element's atoms, and its marks are the means around their 10% and 90% points. Its count includes its share of the bonds, so a formally empty shell has one too.", "Energies are from the Fermi level, and states are counted down to −12 eV, or −17 for Y 4d and Al 3p. A shell may have gaps between its marks, so its centre is a mean and needn't be a level. Weight in a distant band can pull a mark far out, and the centre too.", "Densities of states are of both spins, and are converged to about 5%, except beside narrow peaks and in dips. Those at the Fermi level are averaged over about 0.1 eV, so beside a steep edge they take in its tail.", "The rest of the states lies in shells that aren't named, such as most elements' outer s, or in no orbital, as between the atoms. Most metals' empty p shells aren't projected on, so their neighbours' counts and shares take in part of that weight.", "The d shell of Y is wide enough to take in part of the neighbours' states, so its weight in the filled states and at the Fermi level can be too high."], "values": {"filled_shells": {"Y 4d": {"electrons_per_atom": 2.4, "centre_eV": -2.51, "lower_mark_eV": -6.4, "upper_mark_eV": -0.5}, "Cu 3d": {"electrons_per_atom": 9.7, "centre_eV": -3.81, "lower_mark_eV": -5.0, "upper_mark_eV": -2.7}, "Al 3p": {"electrons_per_atom": 2.6, "centre_eV": -3.81, "lower_mark_eV": -7.8, "upper_mark_eV": -0.9}}, "states_at_the_fermi_level_per_eV_per_atom": 0.18, "mean_states_per_eV_per_atom_in_ranges_from_the_fermi_level": {"−1.5 to 0 eV": 0.35, "−0.3 to 0 eV": 0.18, "0 to 0.3 eV": 0.23, "0 to 1.5 eV": 0.26}, "shares_at_the_fermi_level_percent": {"Al 3p": 42, "Y 4d": 22, "Cu 3d": 16, "the rest": 20}, "states_at_the_fermi_level_per_eV_per_atom_of_its_element": {"Y 4d": 0.49, "Cu 3d": 0.057, "Al 3p": 0.18}}, "structure": {"origin_choice": 2, "cell": {"a": 6.509, "b": 14.135, "c": 14.868}, "sites": [["Y", "8a", 0.125, 0.125, 0.125], ["Cu", "16d", 0.5, 0.5, 0.5], ["Cu", "32h", 0.0651, 0.0379, 0.3381], ["Al", "8b", 0.125, 0.125, 0.625], ["Al", "32h", 0.0765, 0.3303, 0.0382]], "relaxed_in": "r²SCAN", "starting_structure": "a guess, made by putting other elements into another crystal's structure, and relaxing or resizing it with learned potentials"}, "ground_state": {"method": "r²SCAN", "program": "our DFT code", "energy_above_hull_meV_per_atom": 0, "magnetic_order": "none"}, "notes_on_the_results": {"notes": ["Within 1.5 eV of the Fermi level the density of states, per eV and atom and averaged over about 0.1 eV, is highest (0.51) at −1.05 eV. Within 1.5 eV of the Fermi level it is lowest (0.17) at −0.10 eV."]}, "run_times": {"this_property": ["Our DFT code, r²SCAN single point with density of states (24 atoms, 7×7×7 k-mesh, 12×12×12 k-mesh for the density of states): 2.9 min on 16 vCPUs (Intel Xeon)."]}}